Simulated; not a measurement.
{"formula": "K4Cu3O6", "space_group": "C2/m", "property": "magnetic ground state among collinear orders", "method": {"name": "r²SCAN", "program": "dft", "known_error": "On oxides and halides that come out as metals without a U in our tests, it told rightly whether a magnet has a net moment or is an antiferromagnet in 25 of 44, and gave moments to 32 of 38 that have no magnetic order. Its competing phases and elements may have used any of our builds. Put on one zero, their energies agreed within 0.13 meV per atom in nine of ten, but about one magnetic run in fifty ended in another state."}, "notes": ["The moments are spins alone, and a site's is that within a sphere whose radius is about 0.4 of its atom's shortest bond.", "A label such as Cu1 counts that element's sites, in the structure's order.", "The polarisation is averaged over about 0.1 eV.", "Without a U, r²SCAN can turn an insulating oxide or halide with moments into a metal.", "r²SCAN can give a metal moments that are too large, or that the real one lacks, and can choose the wrong order."], "caution": "Some of these results are doubtful; see the notes after them.", "structure": {"cell": {"a": 8.93, "b": 6.102, "c": 7.859, "beta": 92.85}, "sites": [["K", "4i", 0.3196, 0, 0.6221], ["K", "4i", 0.3511, 0, 0.1087], ["Cu", "2a", 0, 0, 0], ["Cu", "4i", 0.0391, 0, 0.328], ["O", "4h", 0, 0.1999, 0.5], ["O", "8j", 0.0734, 0.2035, 0.1549]], "relaxed_in": "r²SCAN", "starting_structure": "a guess, made by putting other elements into another crystal's structure, and relaxing or resizing it with learned potentials"}, "values": {"magnetic_order": "ferromagnetic", "kind_of_order_is_decided_in_this_method": true, "net_moment_μB_per_formula_unit": 1.0, "magnetisation_T": 0.054, "site_moments_μB": {"Cu1": 0.04, "Cu2": 0.29, "O1": 0.12, "O2": 0.03}, "spin_polarisation_at_fermi_level_percent": 100, "whole_band_gap_of_the_insulating_spin_eV": 1.54, "list_of_orders": [{"order": "parallel spins", "energy_meV_per_magnetic_atom": 0}, {"order": "spins opposed in none of the Cu2–Cu2 pairs at 2.83 Å, all at 5.17 Å and none at 5.41 Å", "energy_meV_per_magnetic_atom": 8.4}, {"order": "spins opposed in none of the Cu2–Cu2 pairs at 2.83 Å, all at 5.17 Å and all at 5.41 Å", "energy_meV_per_magnetic_atom": 8.4}, {"order": "spins opposed in all of the Cu2–Cu2 pairs at 2.83 Å, none at 5.17 Å and half at 5.41 Å", "energy_meV_per_magnetic_atom": 34}]}, "ground_state": {"method": "r²SCAN", "program": "dft", "energy_above_hull_meV_per_atom": 0}, "notes_on_the_results": {"notes": ["By their coarse meshes of k-points, the list's energies can be several meV off.", "This is the lowest state found from 11 collinear starts. The list's distances and energies, per magnetic atom, are from rougher runs with fewer k-points, on the structure relaxed from parallel spins. With the two compared states relaxed and with the full k-points, the best other state lies 7.6 meV per magnetic atom higher. The list leaves out further states, from +35 up. The atoms that count as magnetic here are 2/3 of the Cu.", "It is a half-metal, with its gap in the minority spin."]}}